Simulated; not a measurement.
{"material": "Fm-3m ScS(100) on F-43m YPtSb(110)", "family": "metals on semiconductors and insulators", "design": {"substrate": "YPtSb", "film": "ScS", "fit": 1}, "method": "One abrupt interface between two stoichiometric slabs in vacuum, at 0 K, with the film strained to the substrate. Indices are on the axes of each space group's standard setting. Each crystal was relaxed beforehand in r²SCAN+rVV10 in VASP. The learned potential PET-MAD ranked its faces and endings, and with D3 chose the arrangement, and but for magnetic metals and some other magnets set the film's thinning and inner displacements and each slab's far face, which DFT holds as they are. r²SCAN+rVV10 in our DFT code (PAW, 480 eV, dipole correction) relaxed up to 6 Å on each side of the interface, and the same atoms of each slab alone, for up to three pairs of endings. The values are those of the pair with the highest work of separation less the cost of its two cuts, which is the potential's less what the bare slabs gain in DFT. Band edges are those of the unstrained bulk crystals in HSE06, plus any spin–orbit shift from r²SCAN in VASP, lined up by the atoms' potentials in each slab's middle, and followed to the interface along any field there.", "check_against_measurements": {"summary": "The barriers were compared with published measurements on 249 pairs, whatever face was measured and with a pair's two barriers related by its measured gap, and were 0.45 eV off for electrons and 0.53 for holes (root mean square), with the largest misses on wide gaps. Their differences between two substrates under one metal beat predicting none, though for electrons only narrowly without the gaps of over 5 eV, but those between two metals on one substrate didn't: they were 0.44 eV off against 0.38, though 70% of those measured at 0.2 eV or more had the right sign. The works were compared with those of 62 pairs, mostly from liquid drops on ceramics or glass and then raised by 28% (the median by which the solid metals' calculated surface energies exceed their liquids' measured surface tensions), and were 0.76 J/m² too high on average, most of all on nitrides, SiC and diamond, and their differences were worse than predicting none (1.04 against 0.54 J/m²). The dipole is unchecked. Where two metals' barriers were calculated to differ by 0.65 eV or more, the measured difference was typically a third of that, so a ranking of metals is the calculation's, and may not hold in real contacts. The 25 electron barriers that were calculated at 0.6 eV or less, with 1.5 eV or more for holes, were 0.5 eV too low on average. About a fifth of the library was added after this comparison: most of its magnets, ordered alloys and semimetals, every crystal of over 24 atoms, and those with Pr, Nd or a noble gas. Eleven electron barriers with those metals, seven of them Cr's, were then 0.77 eV off, or 0.43 without Cr on BN, which was 2.2 eV too low. Three more were stopped unfinished.", "properties": {"electron barrier": {"bar": "missed, with an error in a change of substrate of 0.63 eV, against a bar of 0.40 and 1.31 for predicting no change", "least_change_taken_as_resolved": "0.65 eV"}, "hole barrier": {"bar": "missed, with an error in a change of substrate of 0.80 eV, against a bar of 0.40 and 1.71 for predicting no change", "least_change_taken_as_resolved": "0.8 eV"}}, "failed": {"a barrier's change between two metals on one substrate": "an error of 0.44 eV, against a bar of 0.40 and 0.38 for predicting no change", "work of separation": "an error in a change of 1.04 J/m², against a bar of 0.45 and 0.54 for predicting no change"}}, "warnings": ["Nothing tests how far the two crystals would react in time, or whether this interface could be grown. Other faces, endings or oxygen contents can give very different values."], "caution": "Some of these results are doubtful; see the notes after them.", "substrate": {"formula": "YPtSb", "space_group": "F-43m", "lattice_lengths_A": [6.566, 6.566, 6.566], "face": "(110)", "cells_in_the_ending": 1, "outer_planes_before_relaxing": "YPtSb, YPtSb at 2.3 Å", "on_the_relaxed_bare_face": "each element's outermost atom lies at a depth of 0.0 Å for Sb, 0.1 Å for Y and 0.3 Å for Pt", "hse06_gap_eV": 0.64, "r2scan_rvv10_gap_without_spin_orbit_coupling_eV": 0.53, "spin_orbit_coupling_included": true, "bare_ionisation_energy_eV": 3.64, "bare_electron_affinity_eV": 2.99}, "film": {"formula": "ScS", "space_group": "Fm-3m", "lattice_lengths_A": [5.205, 5.205, 5.205], "face": "(100)", "cells_in_the_ending": 1, "outer_planes_before_relaxing": "ScS, ScS at 2.6 Å", "on_the_relaxed_bare_face": "each element's outermost atom lies at a depth of 0.0 Å for S and 0.3 Å for Sc", "note": "The lattice lengths are the unstrained crystal's, and the bare levels the strained film's.", "bare_work_function_eV": 2.79}, "fit": "9 cells of ScS(100) on 4 of YPtSb(110), with [01-2] along [1-1-1], in 121.9 Å² and 210 atoms; the film is strained by +3.0% and −2.9% in the plane and +0.2% along its normal", "values": {"electron_barrier_eV": 0.84, "hole_barrier_eV": -0.19, "work_of_separation_J_per_m2": 1.32, "shortest_distance_across_A": 2.64, "interface_dipole_eV": -1.04}, "standard_errors": {"electron_barrier_eV": 0.2, "hole_barrier_eV": 0.2, "interface_dipole_eV": 0.2}, "definitions": {"electron_barrier_eV": "The substrate's conduction edge less the Fermi level.", "hole_barrier_eV": "The Fermi level less the substrate's valence edge.", "work_of_separation_J_per_m2": "The energy to part the interface into two relaxed slabs, with the film still strained.", "shortest_distance_across_A": "The shortest distance between an atom of the substrate and one of the film.", "interface_dipole_eV": "How far joining raises the film's levels against the substrate's, from where a common vacuum level puts them.", "standard_errors": "Rough allowances for tied endings, a field in a slab, charge in r²SCAN's bands or a semimetal's gap on the k-mesh. They aren't statistical, and leave out the method's own error."}, "search": ["the learned potential PET-MAD, with D3's dispersion, relaxed 32 placings, and has a work of separation of 1.42 J/m² for this one", "YPtSb ends, before relaxing and in one cell of its face, in YPtSb, YPtSb at 2.3 Å", "ScS ends, before relaxing and in one cell of its face, in ScS, ScS at 2.6 Å"], "other_endings": [], "bonding": "shortest distance across 2.64 Å (Sc–Pt, the film's atom first); contacts within 1.17 times their covalent radii and 0.7 Å of both atoms' shortest: Sc–Pt 3.3 per nm² at 2.64–2.76 Å, Sc–Sb 4.1 per nm² at 2.86–3.31 Å, S–Y 3.3 per nm² at 2.86–3.36 Å, Sc–Y 2.5 per nm² at 3.42–3.54 Å", "structure": {"cell_A": [[9.285, 6.566, 0.0], [-9.285, 6.566, 0.0], [0.0, 0.0, 48.0]], "symbols": "Y Pt Sb Y Pt Sb Y Pt Sb Y Pt Sb Y Pt Sb Y Pt Sb Y Pt Sb Y Pt Sb Y Pt Sb Y Pt Sb Y Pt Sb Y Pt Sb Y Pt Sb Y Pt Sb Y Pt Sb Y Pt Sb Y Pt Sb Y Pt Sb Y Pt Sb Y Pt Sb Y Pt Sb Y Pt Sb Y Pt Sb Y Pt Sb Y Pt Sb Y Pt Sb Y Pt Sb Y Pt Sb Y Pt Sb Y Pt Sb Y Pt Sb Y Pt Sb Y Pt Sb Y Pt Sb Y Pt Sb Y Pt Sb Y Pt Sb Y Pt Sb Y Pt Sb Y Pt Sb Sc S Sc S Sc S Sc S Sc S Sc S Sc S Sc S Sc S Sc S Sc S Sc S Sc S Sc S Sc S Sc S Sc S Sc S Sc S Sc S Sc S Sc S Sc S Sc S Sc S Sc S Sc S Sc S Sc S Sc S Sc S Sc S Sc S Sc S Sc S Sc S Sc S Sc S Sc S Sc S Sc S Sc S Sc S Sc S Sc S", "substrate_atoms": 120, "positions_from_the_learned_potential_A": [[-2.32, 9.84, 6.91], [4.64, 4.96, 7.11], [-2.32, 6.56, 6.81], [-4.64, 6.59, 9.24], [-2.32, 8.24, 9.22], [-4.64, 9.83, 9.24], [-2.32, 9.85, 11.55], [4.64, 4.92, 11.55], [-2.32, 6.57, 11.55], [4.64, 6.57, 13.87], [-2.32, 8.21, 13.87], [-4.64, 9.85, 13.87], [-2.32, 9.85, 16.2], [4.64, 4.92, 16.2], [-2.32, 6.57, 16.2], [-4.64, 6.57, 18.52], [-2.32, 8.21, 18.52], [-4.64, 9.85, 18.52], [-2.32, 9.85, 20.84], [4.64, 4.92, 20.84], [6.96, 6.57, 20.84], [-4.64, 6.57, 23.16], [-2.32, 8.21, 23.16], [4.64, 3.28, 23.16], [-2.32, 9.82, 25.47], [4.64, 4.95, 25.47], [-2.32, 6.56, 25.5], [-4.69, 6.51, 27.84], [-2.32, 8.09, 27.87], [-4.54, 9.85, 27.71], [2.32, 3.27, 6.91], [0.0, 4.96, 7.11], [-6.96, 6.56, 6.81], [0.0, 0.02, 9.24], [2.32, 1.68, 9.22], [-0.0, 3.27, 9.24], [2.32, 3.28, 11.55], [-0.0, 4.92, 11.55], [-6.96, 6.57, 11.55], [-0.0, 6.57, 13.87], [2.32, 1.64, 13.87], [0.0, 3.28, 13.87], [2.32, 3.28, 16.2], [-0.0, 4.92, 16.2], [-6.96, 6.57, 16.2], [0.0, 0.0, 18.52], [-6.96, 8.21, 18.52], [-0.0, 3.28, 18.52], [2.32, 3.28, 20.84], [-0.0, 4.92, 20.84], [2.32, 6.57, 20.84], [0.0, 0.0, 23.16], [-6.96, 8.21, 23.16], [0.0, 3.28, 23.16], [2.32, 3.27, 25.48], [0.0, 4.95, 25.51], [-6.98, 6.57, 25.49], [-0.03, 13.07, 27.82], [-6.93, 8.21, 27.83], [0.11, 3.37, 27.83], [2.32, 9.84, 6.91], [0.0, 11.52, 7.11], [2.32, 6.56, 6.81], [0.0, 6.59, 9.24], [2.32, 8.24, 9.22], [-0.0, 9.83, 9.24], [2.32, 9.85, 11.55], [0.0, 11.49, 11.55], [2.32, 6.57, 11.55], [0.0, 0.0, 13.87], [2.32, 8.21, 13.87], [-0.0, 9.85, 13.87], [2.32, 9.85, 16.2], [-0.0, 11.49, 16.2], [2.32, 6.57, 16.2], [0.0, 6.57, 18.52], [2.32, 8.21, 18.52], [0.0, 9.85, 18.52], [2.32, 9.85, 20.84], [-0.0, 11.49, 20.84], [-6.96, 6.57, 20.84], [0.0, 6.57, 23.16], [2.32, 8.21, 23.16], [-0.0, 9.85, 23.16], [2.34, 9.86, 25.46], [-0.01, 11.51, 25.46], [2.32, 6.55, 25.46], [0.04, 6.59, 27.84], [2.39, 8.17, 27.77], [0.02, 9.78, 27.68], [-2.32, 3.27, 6.91], [-4.64, 4.96, 7.11], [6.96, 6.56, 6.81], [4.64, 6.59, 9.24], [-2.32, 1.68, 9.22], [4.64, 9.83, 9.24], [-2.32, 3.28, 11.55], [-4.64, 4.92, 11.55], [6.96, 6.57, 11.55], [-4.64, 6.57, 13.87], [-2.32, 1.64, 13.87], [4.64, 9.85, 13.87], [-2.32, 3.28, 16.2], [-4.64, 4.92, 16.2], [6.96, 6.57, 16.2], [4.64, 6.57, 18.52], [-2.32, 1.64, 18.52], [4.64, 9.85, 18.52], [-2.32, 3.28, 20.84], [-4.64, 4.92, 20.84], [-2.32, 6.57, 20.84], [4.64, 6.57, 23.16], [6.96, 8.21, 23.16], [-4.64, 3.28, 23.16], [-2.3, 3.3, 25.47], [-4.64, 4.95, 25.48], [6.97, 6.56, 25.46], [4.69, 6.61, 27.78], [-2.22, 1.68, 27.74], [-4.61, 3.3, 27.77], [0.51, 4.8, 40.89], [-2.07, 4.44, 41.19], [-2.06, 4.44, 38.51], [0.51, 4.8, 38.43], [0.52, 4.81, 35.88], [-2.06, 4.44, 35.88], [-2.07, 4.44, 33.3], [0.51, 4.8, 33.3], [0.5, 4.66, 30.74], [-2.11, 4.5, 30.72], [-1.55, 1.89, 40.89], [5.16, 8.09, 41.19], [5.16, 8.09, 38.51], [-1.55, 1.88, 38.43], [-1.55, 1.89, 35.88], [5.16, 8.09, 35.88], [5.14, 8.07, 33.3], [-1.57, 1.88, 33.21], [-1.67, 1.99, 30.29], [5.12, 7.99, 30.71], [5.67, 5.53, 40.89], [3.09, 5.17, 41.19], [3.09, 5.17, 38.51], [5.67, 5.53, 38.43], [5.67, 5.54, 35.88], [3.09, 5.17, 35.88], [3.1, 5.17, 33.27], [5.68, 5.54, 33.33], [5.71, 5.44, 30.84], [3.07, 5.19, 30.64], [-2.58, 6.99, 40.89], [-5.16, 6.63, 41.19], [-5.16, 6.63, 38.51], [-2.58, 6.99, 38.43], [-2.58, 7.0, 35.88], [-5.16, 6.63, 35.88], [-5.14, 6.62, 33.28], [-2.57, 7.0, 33.24], [-2.53, 7.1, 30.56], [-5.08, 6.63, 30.64], [-4.65, 4.08, 40.89], [2.06, 10.28, 41.19], [2.06, 10.27, 38.51], [-4.64, 4.07, 38.43], [-4.64, 4.08, 35.88], [2.06, 10.28, 35.88], [2.08, 10.29, 33.32], [-4.64, 4.07, 33.28], [-4.65, 4.03, 30.67], [2.04, 10.34, 30.76], [2.58, 7.72, 40.89], [-0.0, 7.36, 41.19], [-0.0, 7.36, 38.51], [2.58, 7.72, 38.43], [2.58, 7.73, 35.88], [-0.0, 7.36, 35.88], [0.0, 7.35, 33.28], [2.56, 7.72, 33.22], [2.53, 7.84, 30.4], [0.04, 7.27, 30.66], [3.61, 2.62, 40.89], [1.03, 2.25, 41.19], [1.03, 2.25, 38.51], [3.61, 2.61, 38.43], [3.61, 2.62, 35.88], [1.03, 2.26, 35.88], [1.02, 2.25, 33.36], [3.6, 2.61, 33.22], [3.44, 2.63, 30.2], [0.96, 2.2, 30.86], [-7.74, 6.26, 40.89], [8.25, 5.9, 41.19], [8.25, 5.9, 38.51], [-7.74, 6.26, 38.43], [-7.74, 6.27, 35.88], [8.25, 5.9, 35.88], [8.28, 5.9, 33.25], [-7.72, 6.27, 33.31], [-7.64, 6.3, 30.8], [8.31, 5.93, 30.58], [-0.52, 9.91, 40.89], [-3.1, 9.55, 41.19], [-3.1, 9.54, 38.51], [-0.52, 9.91, 38.43], [-0.52, 9.92, 35.88], [-3.1, 9.55, 35.88], [-3.09, 9.56, 33.35], [-0.51, 9.91, 33.22], [-0.57, 9.89, 30.47], [-3.14, 9.56, 30.84]], "relaxed_positions_A": [[-2.32, 9.84, 6.91], [4.64, 4.96, 7.11], [-2.32, 6.56, 6.81], [-4.64, 6.59, 9.24], [-2.32, 8.24, 9.22], [-4.64, 9.83, 9.24], [-2.32, 9.85, 11.55], [4.64, 4.92, 11.55], [-2.32, 6.57, 11.55], [4.64, 6.57, 13.87], [-2.32, 8.21, 13.87], [-4.64, 9.85, 13.87], [-2.32, 9.85, 16.2], [4.64, 4.92, 16.2], [-2.32, 6.57, 16.2], [-4.64, 6.57, 18.52], [-2.32, 8.21, 18.52], [-4.64, 9.85, 18.52], [-2.32, 9.85, 20.84], [4.64, 4.92, 20.84], [6.96, 6.57, 20.84], [-4.64, 6.57, 23.16], [-2.32, 8.21, 23.16], [4.64, 3.28, 23.16], [-2.33, 9.81, 25.48], [4.62, 4.95, 25.44], [-2.32, 6.56, 25.52], [-4.71, 6.49, 27.86], [-2.34, 8.03, 27.95], [-4.54, 9.83, 27.69], [2.32, 3.27, 6.91], [0.0, 4.96, 7.11], [-6.96, 6.56, 6.81], [0.0, 0.02, 9.24], [2.32, 1.68, 9.22], [-0.0, 3.27, 9.24], [2.32, 3.28, 11.55], [0.0, 4.92, 11.55], [-6.96, 6.57, 11.55], [0.0, 6.57, 13.87], [2.32, 1.64, 13.87], [0.0, 3.28, 13.87], [2.32, 3.28, 16.2], [0.0, 4.92, 16.2], [-6.96, 6.57, 16.2], [0.0, 0.0, 18.52], [-6.96, 8.21, 18.52], [0.0, 3.28, 18.52], [2.32, 3.28, 20.84], [0.0, 4.92, 20.84], [2.32, 6.57, 20.84], [0.0, 0.0, 23.16], [-6.96, 8.21, 23.16], [0.0, 3.28, 23.16], [2.31, 3.24, 25.52], [0.0, 4.94, 25.49], [-6.98, 6.56, 25.49], [-0.04, 13.03, 27.83], [-6.97, 8.14, 27.89], [0.07, 3.33, 27.86], [2.32, 9.84, 6.91], [0.0, 11.52, 7.11], [2.32, 6.56, 6.81], [0.0, 6.59, 9.24], [2.32, 8.24, 9.22], [-0.0, 9.83, 9.24], [2.32, 9.85, 11.55], [0.0, 11.49, 11.55], [2.32, 6.57, 11.55], [0.0, 0.0, 13.87], [2.32, 8.21, 13.87], [0.0, 9.85, 13.87], [2.32, 9.85, 16.2], [0.0, 11.49, 16.2], [2.32, 6.57, 16.2], [0.0, 6.57, 18.52], [2.32, 8.21, 18.52], [0.0, 9.85, 18.52], [2.32, 9.85, 20.84], [0.0, 11.49, 20.84], [-6.96, 6.57, 20.84], [0.0, 6.57, 23.16], [2.32, 8.21, 23.16], [0.0, 9.85, 23.16], [2.34, 9.85, 25.46], [-0.01, 11.5, 25.43], [2.31, 6.55, 25.48], [0.02, 6.59, 27.87], [2.37, 8.14, 27.82], [0.01, 9.78, 27.64], [-2.32, 3.27, 6.91], [-4.64, 4.96, 7.11], [6.96, 6.56, 6.81], [4.64, 6.59, 9.24], [-2.32, 1.68, 9.22], [4.64, 9.83, 9.24], [-2.32, 3.28, 11.55], [-4.64, 4.92, 11.55], [6.96, 6.57, 11.55], [-4.64, 6.57, 13.87], [-2.32, 1.64, 13.87], [4.64, 9.85, 13.87], [-2.32, 3.28, 16.2], [-4.64, 4.92, 16.2], [6.96, 6.57, 16.2], [4.64, 6.57, 18.52], [-2.32, 1.64, 18.52], [4.64, 9.85, 18.52], [-2.32, 3.28, 20.84], [-4.64, 4.92, 20.84], [-2.32, 6.57, 20.84], [4.64, 6.57, 23.16], [6.96, 8.21, 23.16], [-4.64, 3.28, 23.16], [-2.3, 3.28, 25.5], [-4.63, 4.93, 25.46], [6.96, 6.55, 25.47], [4.64, 6.57, 27.78], [-2.26, 1.63, 27.77], [-4.64, 3.28, 27.78], [0.52, 4.79, 40.94], [-2.05, 4.43, 41.24], [-2.05, 4.43, 38.56], [0.53, 4.79, 38.48], [0.53, 4.8, 35.94], [-2.05, 4.43, 35.94], [-2.05, 4.44, 33.34], [0.53, 4.8, 33.36], [0.51, 4.67, 30.8], [-2.09, 4.47, 30.75], [-1.54, 1.87, 40.94], [5.17, 8.08, 41.24], [5.17, 8.07, 38.56], [-1.54, 1.87, 38.48], [-1.54, 1.88, 35.94], [5.17, 8.08, 35.94], [5.15, 8.07, 33.34], [-1.55, 1.87, 33.27], [-1.65, 1.95, 30.32], [5.13, 8.02, 30.77], [5.68, 5.52, 40.94], [3.1, 5.16, 41.24], [3.11, 5.16, 38.56], [5.68, 5.52, 38.48], [5.68, 5.53, 35.94], [3.11, 5.16, 35.94], [3.11, 5.17, 33.31], [5.7, 5.53, 33.36], [5.76, 5.48, 30.86], [3.1, 5.16, 30.67], [-2.57, 6.98, 40.94], [-5.15, 6.62, 41.24], [-5.15, 6.62, 38.56], [-2.57, 6.98, 38.48], [-2.57, 6.99, 35.94], [-5.15, 6.62, 35.94], [-5.14, 6.6, 33.32], [-2.56, 6.99, 33.28], [-2.53, 7.09, 30.54], [-5.08, 6.61, 30.69], [-4.63, 4.06, 40.94], [2.07, 10.26, 41.24], [2.07, 10.26, 38.56], [-4.63, 4.06, 38.48], [-4.63, 4.07, 35.94], [2.07, 10.27, 35.94], [2.08, 10.27, 33.36], [-4.63, 4.07, 33.34], [-4.62, 4.0, 30.73], [2.06, 10.32, 30.78], [2.59, 7.71, 40.94], [0.01, 7.35, 41.24], [0.01, 7.34, 38.56], [2.59, 7.71, 38.48], [2.59, 7.72, 35.94], [0.01, 7.35, 35.94], [0.02, 7.32, 33.32], [2.58, 7.71, 33.26], [2.55, 7.79, 30.43], [0.05, 7.26, 30.71], [3.62, 2.6, 40.94], [1.04, 2.24, 41.24], [1.04, 2.24, 38.56], [3.62, 2.6, 38.48], [3.62, 2.61, 35.94], [1.04, 2.24, 35.94], [1.04, 2.26, 33.39], [3.63, 2.61, 33.28], [3.46, 2.58, 30.15], [0.98, 2.21, 30.91], [-7.73, 6.25, 40.94], [8.26, 5.89, 41.24], [8.26, 5.89, 38.56], [-7.73, 6.25, 38.48], [-7.73, 6.26, 35.94], [8.26, 5.89, 35.94], [8.29, 5.89, 33.27], [-7.71, 6.26, 33.35], [-7.64, 6.32, 30.8], [8.34, 5.9, 30.62], [-0.51, 9.9, 40.94], [-3.09, 9.53, 41.24], [-3.08, 9.53, 38.56], [-0.51, 9.9, 38.48], [-0.51, 9.9, 35.94], [-3.08, 9.54, 35.94], [-3.08, 9.55, 33.38], [-0.5, 9.9, 33.27], [-0.54, 9.83, 30.44], [-3.12, 9.57, 30.88]], "largest_force_eV_per_A": 0.02}, "notes_on_the_results": {"known_limit": "Against measurements of liquid metals on crystals with a gap, this method's works of separation did worse than predicting no change. They are those of ideal, clean faces, and can be many times the measured ones, above all on diamond, SiC and nitrides. Our DFT code often warns that a k-mesh, which is shifted off Γ, lacks the crystal's symmetry. For 107 bulk crystals with that warning, the HSE06 gaps were within 0.1 eV of VASP's. Its effect on the slabs is untested. ", "warnings": ["Alone, the slab of YPtSb has states deep in its gap, as a face that isn't fully reconstructed does. Its bare levels, the dipole and the work may therefore be far from a real surface's, and so may the line-up where the crystals hardly bond.", "The Fermi level has reached r²SCAN's own valence band, whose carriers hold it back, so the barriers are less sure. The edges are read just behind the relaxed atoms.", "A negative barrier's size isn't reliable, since the edges were corrected after the charge had settled, and the k-mesh misses the band's extremum. It means that there is little or no barrier, and that the other is about the gap."]}, "run_times": ["structure search with the learned potential PET-MAD and D3 (210 atoms): 255 s on 16 vCPUs (AMD EPYC).", "r²SCAN+rVV10 potentials and edges of a bulk crystal in our DFT code (3 atoms): 6 s on 16 vCPUs (AMD EPYC).", "HSE06 band edges of a bulk crystal in our DFT code (3 atoms): 9 s on 16 vCPUs (AMD EPYC).", "r²SCAN+rVV10 relaxation of a slab in our DFT code, 3 runs (90 to 210 atoms): 69 to 737 s each on 16 vCPUs (AMD EPYC, Intel Xeon).", "r²SCAN+rVV10 single point of a slab in our DFT code (210 atoms): 637 s on 60 vCPUs (Intel Xeon).", "r²SCAN+rVV10 single point of a slab in our DFT code, 2 runs (90 to 120 atoms): 111 to 371 s each on 16 vCPUs (AMD EPYC, Intel Xeon)."]}